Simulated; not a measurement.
{"formula": "Ta2Se9", "space_group": "C2/c", "property": "Bader charges", "method": {"name": "r²SCAN+rVV10, with Bader's analysis of the density", "program": "our DFT code", "known_error": "In our tests on over 100 crystals, our DFT code's and VASP's mean charges of an element differed by 0.01 e in the median, and by about 0.3 e at most, in perchlorates, where our DFT code's match a calculation with all the electrons."}, "notes": ["Sites are numbered by element in the order of the structure's list, and are given only where an element's atoms differ by 0.05 e or more.", "A Bader charge is not an oxidation state: in a salt it's usually smaller, and in an alloy it also counts how the atoms share the space.", "Our own script averages the atoms' charges, and gives any maximum of the density on a bond between two like atoms of a non-metal or metalloid to those atoms.", "The values leave out spin–orbit coupling."], "caution": "The crystal's structure or ground state is in some doubt; see the notes after the results.", "values": {"mean_charges_e": {"Ta": 1.61, "Se": -0.36}, "charges_of_unlike_sites_e": {"Se1": -0.41, "Se2": -0.23, "Se3": -0.44, "Se4": -0.37, "Se5": -0.37}, "mean_basin_volumes_Å3": {"Ta": 13.1, "Se": 28.4}}, "structure": {"cell": {"a": 10.887, "b": 12.798, "c": 8.178, "beta": 95.09}, "sites": [["Ta", "8f", 0.1313, 0.2315, 0.4137], ["Se", "4e", 0, 0.0814, 0.25], ["Se", "8f", 0.0588, 0.1475, 0.9583], ["Se", "8f", 0.1038, 0.3065, 0.1031], ["Se", "8f", 0.1615, 0.3484, 0.6793], ["Se", "8f", 0.2344, 0.4186, 0.4433]], "relaxed_in": "r²SCAN+rVV10", "starting_structure": "a guess, made by putting other elements into another crystal's structure, and relaxing or resizing it with learned potentials"}, "ground_state": {"method": "r²SCAN+rVV10", "program": "our DFT code", "energy_above_hull_meV_per_atom": 31, "magnetic_order": "none"}, "notes_on_the_results": {"notes": ["The remaining notes are on the crystal's structure and ground state.", "At its size, the gap in r²SCAN+rVV10 is typically 20 to 40% too narrow, by our tests, and can be under half the real one."]}, "run_times": {"this_property": ["Our DFT code, r²SCAN+rVV10 single point with Bader charges (22 atoms, 75 k-points): 37 s on 16 vCPUs (AMD EPYC)."]}}